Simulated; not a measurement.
{"series": "The 180° wall on (010), with the tetragonal pattern reversed and the polar layers in register, which is locally Pbca, moving so that the threefold oxygens pass through the cations' plane, into the next tetrahedron along c, in ZrO₂, on its own relaxed lattice, with a defect at (0, 0, 0) and (0.25, −0.25, 0.25) of the non-polar parent's cell, in a supercell of 168 sites", "what_changes": "the defect", "about": "These values are gathered from the members' own records, and the series may have further members that aren't given here. A pair of members is compared in the methods that have both. The methods disagree on it if two put it in opposite orders, each by more than any stated margin, and it's otherwise too close to tell if one is within that margin. Signs are counted likewise. A percentage is null where the mean size is within the margin. Agreement between methods doesn't show that they're right.", "quantities": [{"quantity": "the defect's binding energy to the wall, in eV", "methods_and_checks": ["Plane-wave PAW DFT at 0 K in the DFT code. The structures are r²SCAN+rVV10's, and the other methods are single points on those, scaled to their own lattices. No measured binding energy was found. In cells of 1.5 to 2.25 times the area, those of 54 cases in wurtzites changed on average by 7% of their mean size (one more took another form), three in PbTiO₃ by 27% and nine in HfO₂ by 23%."], "members": [{"member": "Al in place of Zr paired with a vacancy of O, with a charge of +1", "r²SCAN+rVV10": -0.004, "r²SCAN": -0.003, "PBEsol": -0.003, "LDA": -0.004, "HSE06": -0.003}, {"member": "La in place of Zr paired with a vacancy of O, with a charge of +1", "note": "Deep in A the search also found a form that is 0.84 eV lower in r²SCAN+rVV10. It isn't counted, since an atom had hopped or too much of the host had moved, so the form that is counted is only metastable. Deep in B the search also found a form that is 0.84 eV lower in r²SCAN+rVV10. It isn't counted, since an atom had hopped or too much of the host had moved, so the form that is counted is only metastable.", "r²SCAN+rVV10": 0.072, "r²SCAN": 0.07, "PBEsol": 0.065, "LDA": 0.061, "HSE06": 0.063}, {"member": "Y in place of Zr paired with a vacancy of O, with a charge of +1", "note": "Deep in A the search also found a form that is 0.46 eV lower in r²SCAN+rVV10. It isn't counted, since an atom had hopped or too much of the host had moved, so the form that is counted is only metastable. Deep in B the search also found a form that is 0.46 eV lower in r²SCAN+rVV10. It isn't counted, since an atom had hopped or too much of the host had moved, so the form that is counted is only metastable. ", "r²SCAN": 0.024, "PBEsol": 0.026, "LDA": 0.015, "HSE06": 0.02}]}, {"quantity": "the barrier of the step through the defect, as the mean of its two directions, less the clean wall's, in eV", "methods_and_checks": ["Plane-wave PAW DFT at 0 K in the DFT code. The structures are r²SCAN+rVV10's, and the other methods are single points on those, scaled to their own lattices. These barriers are for a periodic cell, and none has been checked against a measurement. In AlN eight defects' effects on one changed by 100% of their mean size, on average, in a cell of twice the area."], "members": [{"member": "Al in place of Zr paired with a vacancy of O, with a charge of +1", "note": "Band 1 has more humps than its images resolve, so a lower form or path may have been missed. Switching carries one part of the defect along, and a wall that leaves it behind wasn't calculated.", "r²SCAN+rVV10": 0.164, "r²SCAN": 0.178, "PBEsol": 0.166, "LDA": 0.132, "HSE06": 0.17}, {"member": "La in place of Zr paired with a vacancy of O, with a charge of +1", "note": "Deep in A the search also found a form that is 0.84 eV lower in r²SCAN+rVV10. It isn't counted, since an atom had hopped or too much of the host had moved, so the form that is counted is only metastable. Deep in B the search also found a form that is 0.84 eV lower in r²SCAN+rVV10. It isn't counted, since an atom had hopped or too much of the host had moved, so the form that is counted is only metastable. Switching carries one part of the defect along, and a wall that leaves it behind wasn't calculated.", "r²SCAN+rVV10": 0.079, "r²SCAN": 0.05, "PBEsol": 0.067, "LDA": 0.091, "HSE06": 0.007}, {"member": "Y in place of Zr paired with a vacancy of O, with a charge of +1", "note": "Deep in A the search also found a form that is 0.46 eV lower in r²SCAN+rVV10. It isn't counted, since an atom had hopped or too much of the host had moved, so the form that is counted is only metastable. Deep in B the search also found a form that is 0.46 eV lower in r²SCAN+rVV10. It isn't counted, since an atom had hopped or too much of the host had moved, so the form that is counted is only metastable. Switching carries one part of the defect along, and a wall that leaves it behind wasn't calculated.", "r²SCAN+rVV10": 0.204, "r²SCAN": 0.229, "PBEsol": 0.194, "LDA": 0.157, "HSE06": 0.246}], "agreement": {"margin": 0.02, "all methods": {"on_each_member's_sign": {"agree": 2, "disagree": 0, "too_close_to_tell": 1}, "on_each_pair's_order": {"agree": 3, "disagree": 0}}, "r²SCAN against r²SCAN+rVV10": {"on_each_member's_sign": {"agree": 3, "disagree": 0}, "on_each_pair's_order": {"agree": 3, "disagree": 0}, "mean_difference": 0.00333, "mean_absolute_difference_as_percent_of_the_mean_size": 15.2, "mean_absolute_difference_in_changes_between_members_as_percent_of_their_mean_size": 43.2}, "PBEsol against r²SCAN+rVV10": {"on_each_member's_sign": {"agree": 3, "disagree": 0}, "on_each_pair's_order": {"agree": 3, "disagree": 0}, "mean_difference": -0.00667, "mean_absolute_difference_as_percent_of_the_mean_size": 5.4, "mean_absolute_difference_in_changes_between_members_as_percent_of_their_mean_size": 11.2}, "LDA against r²SCAN+rVV10": {"on_each_member's_sign": {"agree": 3, "disagree": 0}, "on_each_pair's_order": {"agree": 3, "disagree": 0}, "mean_difference": -0.0223, "mean_absolute_difference_as_percent_of_the_mean_size": 20.4, "mean_absolute_difference_in_changes_between_members_as_percent_of_their_mean_size": 47.2}, "HSE06 against r²SCAN+rVV10": {"on_each_member's_sign": {"agree": 2, "disagree": 0, "too_close_to_tell": 1}, "on_each_pair's_order": {"agree": 3, "disagree": 0}, "mean_difference": -0.008, "mean_absolute_difference_as_percent_of_the_mean_size": 26.8, "mean_absolute_difference_in_changes_between_members_as_percent_of_their_mean_size": 91.2}}}, {"quantity": "the highest climb to pass the defect, in the harder direction, less the clean wall's barrier, in eV", "methods_and_checks": ["Plane-wave PAW DFT at 0 K in the DFT code. The structures are r²SCAN+rVV10's, and the other methods are single points on those, scaled to their own lattices. These barriers are for a periodic cell, and none has been checked against a measurement. In AlN eight defects' effects on one changed by 100% of their mean size, on average, in a cell of twice the area."], "members": [{"member": "Al in place of Zr paired with a vacancy of O, with a charge of +1", "note": "Band 1 has more humps than its images resolve, so a lower form or path may have been missed. Switching carries one part of the defect along, and a wall that leaves it behind wasn't calculated.", "r²SCAN+rVV10": 0.268, "r²SCAN": 0.253, "PBEsol": 0.238, "LDA": 0.242, "HSE06": 0.249}, {"member": "La in place of Zr paired with a vacancy of O, with a charge of +1", "note": "Deep in A the search also found a form that is 0.84 eV lower in r²SCAN+rVV10. It isn't counted, since an atom had hopped or too much of the host had moved, so the form that is counted is only metastable. Deep in B the search also found a form that is 0.84 eV lower in r²SCAN+rVV10. It isn't counted, since an atom had hopped or too much of the host had moved, so the form that is counted is only metastable. Switching carries one part of the defect along, and a wall that leaves it behind wasn't calculated.", "r²SCAN+rVV10": 0.235, "r²SCAN": 0.232, "PBEsol": 0.213, "LDA": 0.21, "HSE06": 0.227}, {"member": "Y in place of Zr paired with a vacancy of O, with a charge of +1", "note": "Deep in A the search also found a form that is 0.46 eV lower in r²SCAN+rVV10. It isn't counted, since an atom had hopped or too much of the host had moved, so the form that is counted is only metastable. Deep in B the search also found a form that is 0.46 eV lower in r²SCAN+rVV10. It isn't counted, since an atom had hopped or too much of the host had moved, so the form that is counted is only metastable. Switching carries one part of the defect along, and a wall that leaves it behind wasn't calculated.", "r²SCAN": 0.268, "PBEsol": 0.234, "LDA": 0.198, "HSE06": 0.28}]}]}